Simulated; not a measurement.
{"formula": "SrSc4Ni5", "space_group": "P4/mmm", "property": "Bader charges", "method": {"name": "r²SCAN, with Bader's analysis of the density", "program": "our DFT code", "known_error": "In our tests on over 100 crystals, our DFT code's and VASP's mean charges of an element differed by 0.01 e in the median, and by about 0.3 e at most, in perchlorates, where our DFT code's match a calculation with all the electrons."}, "notes": ["Sites are numbered by element in the order of the structure's list, and are given only where an element's atoms differ by 0.05 e or more.", "A Bader charge is not an oxidation state: in a salt it's usually smaller, and in an alloy it also counts how the atoms share the space.", "Our own script averages the atoms' charges, and gives any maximum of the density on a bond between two like atoms of a non-metal or metalloid to those atoms.", "Electrons between the atoms, as in an electride, count as an atom's unless the density has a maximum there."], "values": {"mean_charges_e": {"Sr": 1.14, "Sc": 1.47, "Ni": -1.41}, "charges_of_unlike_sites_e": {"Ni1": -1.47, "Ni2": -1.38, "Ni3": -1.41}, "mean_basin_volumes_Å3": {"Sr": 18.7, "Sc": 10.9, "Ni": 21.3}}, "structure": {"cell": {"a": 3.213, "c": 16.36}, "sites": [["Sr", "1a", 0, 0, 0], ["Sc", "2g", 0, 0, 0.2164], ["Sc", "2g", 0, 0, 0.406], ["Ni", "1d", 0.5, 0.5, 0.5], ["Ni", "2h", 0.5, 0.5, 0.138], ["Ni", "2h", 0.5, 0.5, 0.315]], "relaxed_in": "r²SCAN", "starting_structure": "a guess, made by putting other elements into a known structure and scaling its cell"}, "ground_state": {"method": "r²SCAN", "program": "our DFT code", "energy_above_hull_meV_per_atom": 108, "magnetic_order": "none"}, "run_times": {"this_property": ["Our DFT code, r²SCAN single point with Bader charges (10 atoms, 484 k-points): 38 s on 4 vCPUs (Intel Xeon)."]}}